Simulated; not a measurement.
{"formula": "MgPt3Sn5", "space_group": "C2/c", "property": "Bader charges", "method": {"name": "r²SCAN, with Bader's analysis of the density", "program": "our DFT code", "known_error": "In our tests on over 100 crystals, our DFT code's and VASP's mean charges of an element differed by 0.01 e in the median, and by about 0.3 e at most, in perchlorates, where our DFT code's match a calculation with all the electrons."}, "notes": ["Sites are numbered by element in the order of the structure's list, and are given only where an element's atoms differ by 0.05 e or more.", "A Bader charge is not an oxidation state: in a salt it's usually smaller, and in an alloy it also counts how the atoms share the space.", "Our own script averages the atoms' charges, and gives any maximum of the density on a bond between two like atoms of a non-metal or metalloid to those atoms.", "Electrons between the atoms, as in an electride, count as an atom's unless the density has a maximum there.", "The values leave out spin–orbit coupling."], "structure": {"cell": {"a": 14.353, "b": 6.4, "c": 9.036, "beta": 108.64}, "sites": [["Mg", "4e", 0, 0.2557, 0.25], ["Pt", "4a", 0, 0, 0], ["Pt", "8f", 0.1688, 0.4923, 0.8351], ["Sn", "4e", 0, 0.7515, 0.25], ["Sn", "8f", 0.1634, 0.248, 0.5751], ["Sn", "8f", 0.1638, 0.2532, 0.0891]], "relaxed_in": "r²SCAN", "starting_structure": "a guess, made by putting other elements into another crystal's structure, and relaxing or resizing it with learned potentials"}, "values": {"mean_charges_e": {"Mg": 1.61, "Pt": -1.54, "Sn": 0.6}, "charges_of_unlike_sites_e": {"Pt1": -1.63, "Pt2": -1.49, "Sn1": 0.54, "Sn2": 0.59, "Sn3": 0.63}, "mean_basin_volumes_Å3": {"Mg": 6.4, "Pt": 27.0, "Sn": 21.8}}, "ground_state": {"method": "r²SCAN", "program": "our DFT code", "energy_above_hull_meV_per_atom": 0, "magnetic_order": "none"}, "run_times": {"this_property": ["Our DFT code, r²SCAN single point with Bader charges (18 atoms, 240 k-points): 26 s on 16 vCPUs (AMD EPYC)."]}}